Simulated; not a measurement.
{"formula": "Nb3Ni4As4", "space_group": "Pm", "property": "plasma frequency and Fermi velocity", "method": {"name": "r²SCAN", "program": "The DFT code and BoltzTraP2 26.3.1", "known_error": "In our tests on 28 metals, its plasma frequencies missed the measured ones by 13% in the median and were mostly too high, most of all in the magnets Fe and FeSn, at 1.7 and 2.6 times the measured."}, "notes": ["BoltzTraP2 interpolated the bands from 944 irreducible k-points. The sums over the Fermi surface are at 300 K, without spin–orbit coupling. The plasma frequency is Drude's, unscreened. All electrons are taken to have one mean free path λ, which isn't calculated. Correlations that make electrons heavier are left out."], "structure": {"cell": {"a": 6.256, "b": 3.694, "c": 7.106, "beta": 92.2}, "sites": [["Nb", "1a", 0, 0, 0], ["Nb", "1a", 0.4901, 0, 0.139], ["Nb", "1b", 0.5467, 0.5, 0.4814], ["Ni", "1a", 0.4001, 0, 0.7513], ["Ni", "1a", 0.867, 0, 0.383], ["Ni", "1b", 0.1875, 0.5, 0.2466], ["Ni", "1b", 0.6613, 0.5, 0.8721], ["As", "1a", 0.2365, 0, 0.4485], ["As", "1a", 0.7823, 0, 0.693], ["As", "1b", 0.2795, 0.5, 0.9103], ["As", "1b", 0.8007, 0.5, 0.1922]], "relaxed_in": "r²SCAN", "starting_structure": "a guess, made by putting other elements into another crystal's structure, and relaxing or resizing it with learned potentials"}, "values": {"plasma_frequency_eV": 1.92, "rms_fermi_velocity_1e5_m_per_s": 1.85, "resistivity_times_mean_free_path_1e-16_ohm_m2": 26.6, "lowest_plasma_frequency_eV": 1.88, "highest_plasma_frequency_eV": 1.98, "resistivity_times_mean_free_path_along_best_axis_1e-16_ohm_m2": 23.9, "resistivity_times_mean_free_path_along_worst_axis_1e-16_ohm_m2": 29.0}, "ground_state": {"method": "r²SCAN", "program": "dft", "energy_above_hull_meV_per_atom": 0, "magnetic_order": "none"}, "notes_on_the_results": {"notes": ["The plasma frequency is 1.98 eV at 16° from [10−1], 1.91 at 23° from [101] and 1.88 along b, with a root mean square of 1.92. On their own k-mesh, these sums have 0.62 states per eV and atom at the Fermi level.", "The resistivity times λ is 23.9 × 10⁻¹⁶ Ω m² at 15° from c, 27.3 at 15° from the normal to the bc plane and 29.0 along b, with a harmonic mean of 26.6."]}, "run_times": {"this_property": ["r²SCAN single point with band energies, 5 runs (11 atoms, 280 k-points): from 19 s (bands at 130 k-points) to 62 s (bands at 944 k-points) on 16 vCPUs (AMD EPYC), summing to 3.0 min.", "BoltzTraP2, band interpolation and Boltzmann transport, 3 runs (11 atoms, 5 bands): from 4 s (130 irreducible k-points) to 7 s (944 irreducible k-points) on 4 vCPUs (AMD EPYC), summing to 15 s.", "Together these used 50 vCPU-minutes."]}}